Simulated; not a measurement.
{"reaction": "GeH4 + BCl3 → GeH3Cl + BHCl2", "what": "Exchange of ligands in the gas: H on Ge changes places with Cl on the B of BCl3.", "about": "One reaction of two uncharged molecules in the gas. The first is a precursor for atomic layer or chemical vapour deposition, a fragment of one or the product of its earlier exchanges, and the other a co-reactant, etchant, by-product or radical that it may meet. Such reactions run where doses overlap, and are only analogues of those on a surface. The reaction was listed by rule, so the same pair may react faster in another way, and its molecules may never have been made. Each is taken as a monomer, though some, such as BH3 and many of Al's, dimerise. Formulas show which atoms are joined, and no multiple bonds.", "method": {"program": "PySCF 2.15.1, in Gaussian basis sets with density fitting. Elements beyond Kr have scalar-relativistic core potentials, and lighter ones no relativity.", "search": "The learned potential OrbMol-v2 searched each molecule's shapes, conformers and spins. It sought the path from random guesses with the bonds half made, and by drawing the free molecules together, and followed each saddle down on both sides. Isomers of one complex are taken to interconvert freely.", "structures": "The lowest few forms of each molecule and the lowest path's saddles were relaxed in ωB97X-D3(BJ), in def2-TZVP with def2-SVP on C and H. So were that path's intermediates, and the reactants' complex and the deepest one where the potential binds them by over 34 kJ/mol, in one whole spin. That functional also gave the harmonic vibrations (by finite differences), the dipoles, the Mayer bond orders and the Hirshfeld charges, whose free atoms are spherical, spin-restricted Hartree–Fock ones.", "energies": "Single points on those structures in def2-TZVPD, with no counterpoise correction. ωB97M-V is the main method, and each molecule has the spin that is lowest in it. Open shells are unrestricted, and so is a singlet saddle, pair's complex or molecule with a partly filled d shell, where ωB97X-D3(BJ) finds that lower. Those states were tested for stability only in that functional, from which the others start. The d⁰ molecules of Cr, Ru and Os were tested too, unless a doubt says otherwise, but are taken as open shells only where all four functionals prefer that by 8 kJ/mol or more, since exact exchange favours it. Other singlet molecules are restricted and untested. r²SCAN has no exact exchange, and usually puts barriers too low. Spin–orbit coupling is left out, but for the levels of free O, OH and halogen atoms, which are from separate first-order PBE0 runs in our DFT code.", "CCSD(T)": "On restricted Hartree–Fock orbitals with a frozen core, in def2-TZVPP, plus MP2's change on going to def2-QZVPP. It isn't extrapolated to a complete basis. Transition metals' outer s and p shells, and the d shells of Ga to Br and In to I, are correlated in these valence bases with no counterpoise correction, which overbinds their saddles and complexes (by up to 26 kJ/mol, or 39%, in a few tests in MP2).", "thermal_terms": "Ideal gases at 1 bar, of rigid rotors with unscaled harmonic vibrations, each in one conformer. The entropy of modes under about 100 cm⁻¹ is damped by Grimme's formula. All the methods share these terms.", "rates": "Transition-state theory from the free reactants over each saddle, with Eckart's tunnelling. That is in series with their meeting, as hard spheres 5 Å across, and with the products' parting, by detailed balance with such a meeting (or for a single product, with its falling apart at kT/h). They're forward rates, in the limit of high pressure, with any complex in a steady state. An error of 10 kJ/mol changes one eightfold at 300 °C. The shared entropies' error can be tenfold too, and isn't in the spread."}, "known_errors": ["Against measurements on small molecules, ωB97M-V missed three of our five marks. Its reaction enthalpies are off by 7 kJ/mol on average (8%) in 27 cases with no transition metal, which passed, and by 20 (24%) in 14 with one, which missed. Its 16 rates of abstraction are off threefold on average, which passed. Its 12 other rates are off twentyfold, and their changes between like cases by 106%, which missed. The worst are its only two of transition metals: Ti(NMe2)4 with NH3 is ten million times too slow, for no known reason, and Fe(CO)4 with H2, which changes spin, 20,000 times too fast. Its 20 activation energies are off by 7 kJ/mol (42%), which missed. In that order CCSD(T), which lacks that Ti case, is off by 6%, 16%, elevenfold, eightfold and 21%. Four more cases have no calculated rate. Nearly all the rates are of silanes and germanes, and none is of Mo, W, Ru, Rh or Ir, nor of an exchange between centres, a silylation, an addition to an oxo or a transfer of O.", "In 47 random cases with a rate, most of them small, a separate search from other random starts gave one over ten times higher in 1 (2%), by 300,000 times, and over ten times lower in 2.", "DFT refines only the potential's lowest saddle for a stage, unless that fails. "], "molecules": {"GeH4": {"spin": "singlet", "reacting_bonds": ["Ge–H 1.53 Å, order 0.96"], "charges_e": ["Ge +0.24"], "dipole_D": 0.0, "symmetry_number": 12}, "BCl3": {"spin": "singlet", "reacting_bonds": ["B–Cl 1.74 Å, order 1.33"], "charges_e": ["B +0.16"], "dipole_D": 0.0, "symmetry_number": 6}, "GeH3Cl": {"spin": "singlet", "reacting_bonds": ["Ge–Cl 2.15 Å, order 1.01"], "charges_e": ["Ge +0.33"], "dipole_D": 2.04, "symmetry_number": 3}, "BHCl2": {"spin": "singlet", "reacting_bonds": ["B–H 1.19 Å, order 0.98"], "charges_e": ["B +0.16"], "dipole_D": 0.52, "symmetry_number": 2}}, "reaction_enthalpy_at_298_K_kJ_mol": {"ωB97M-V": 8.0, "PW6B95-D3(BJ)": 6.7, "PBE0-D3(BJ)": 9.6, "r²SCAN-D4": 12.1, "CCSD(T)": 7.9, "range": "5.4 kJ/mol, 61% of their mean size", "signs": "agree"}, "of_which_zero_point_kJ_mol": 5.5, "reaction_entropy_at_298_K_J_mol_K": 24.9, "ωB97M-V_reaction_free_energy_at_1_bar_kJ_mol": {"100 °C": -1.2, "200 °C": -3.7, "300 °C": -6.1, "400 °C": -8.4}, "paths": [{"whole_spin": "singlet", "tries": 192, "path": "The lowest found. A lower one may exist.", "stages": [{"saddle_between": "the reactants' complex and the products' complex, by descents in DFT", "imaginary_mode_cm-1": "311i", "enthalpy_over_the_free_reactants_at_298_K_kJ_mol": {"ωB97M-V": 106.1, "PW6B95-D3(BJ)": 99.5, "PBE0-D3(BJ)": 93.5, "r²SCAN-D4": 101.1, "CCSD(T)": 111.9, "range": "18.4 kJ/mol, 18% of their mean size", "signs": "agree"}, "of_which_zero_point_kJ_mol": 9.2, "entropy_at_298_K_J_mol_K": -130.4, "parting": ["Ge–H 1.83 Å, order 0.35", "B–Cl 1.92 Å, order 0.88"], "forming": ["Ge–Cl 2.53 Å, order 0.41", "B–H 1.26 Å, order 0.60"], "other_bonds_between_the_two": ["Ge–B 2.65 Å, order 0.15"], "charge_on_the_first_reactants_atoms_e": 0.27, "structure_Å": "Ge 0.00 0.00 0.00; H 1.21 0.47 -0.82; H 0.82 -1.59 -0.37; H -0.21 1.00 1.14; H -1.24 -0.34 -0.82; Cl -0.37 -1.69 1.85; B 0.57 -2.55 0.41; Cl -0.52 -3.69 -0.46; Cl 2.15 -3.18 0.96"}]}], "rates": {"°C": [100, 200, 300, 400], "log10_rate_constant_cm3_per_molecule_and_s": {"ωB97M-V": [-28.1, -24.8, -22.7, -21.1], "PW6B95-D3(BJ)": [-27.2, -24.1, -22.1, -20.6], "PBE0-D3(BJ)": [-26.3, -23.4, -21.5, -20.1], "r²SCAN-D4": [-27.4, -24.3, -22.2, -20.7], "CCSD(T)": [-28.9, -25.5, -23.2, -21.6], "range": [2.6, 2.1, 1.7, 1.5]}, "ωB97M-V_log10_chance_per_collision": [-18.6, -15.4, -13.3, -11.8], "ωB97M-V_limited_at_300_°C_by": "a saddle", "ωB97M-V_tunnelling_factor_at_the_highest_saddle": [1.1, 1.0, 1.0, 1.0]}, "run_times": ["search over shapes, conformers and spins, with the learned potential OrbMol-v2, 4 runs (4 to 5 atoms): 9 to 12 s each on 4 vCPUs (AMD EPYC, Intel Xeon).", "ωB97X-D3(BJ) relaxations and vibrations, and single points in four functionals, in PySCF, 4 runs (4 to 5 atoms): 24 to 82 s each on 4 vCPUs (AMD EPYC).", "search for a reaction's path, with the learned potential OrbMol-v2, 2 runs (9 atoms): 183 to 233 s each on 16 vCPUs (AMD EPYC).", "ωB97X-D3(BJ) saddle search and vibrations, and single points in four functionals, in PySCF (9 atoms): 982 s on 8 vCPUs (AMD EPYC).", "CCSD(T) in a triple-zeta basis, and MP2 in that and a quadruple-zeta one, in PySCF (9 atoms): 623 s on 8 vCPUs (AMD EPYC).", "CCSD(T) in a triple-zeta basis, and MP2 in that and a quadruple-zeta one, in PySCF, 4 runs (4 to 5 atoms): 35 to 63 s each on 4 vCPUs (AMD EPYC)."]}